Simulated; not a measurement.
{"property": "ideal strength in uniaxial strain", "host": "Al3Sc", "host_structure": "L1₂", "load": "uniaxial strain normal to (1 1 0)", "series": ["Ideal strengths of L1₂ Al3Sc", "The ideal strength of L1₂ crystals in uniaxial strain normal to (1 1 0)"], "definition": "The crystal is stretched along z, the normal to (1 1 0), with that plane's lattice held, as in a film on a rigid substrate. Its atoms relax, and its planes may slide. The x axis is along [0 0 1]. The ideal strength is the first peak of the true stress against the engineering strain, along a path that keeps the cell's periodicity and the symmetry that the load leaves. It is an upper bound for a crystal with no defects, and real ones usually fail far below it.", "method": "r²SCAN, PBEsol and RPBE each relaxed the crystal and followed its own path, in VASP 6.6.1 (a patched build), in a cell of 4 atoms with 2,662 k-points and Methfessel–Paxton smearing of 0.2 eV. All values are from plane waves to 600 eV and the PAW datasets Al and Sc_sv_GW. Stresses were corrected for the basis's Pulay stress. An optimiser of ours relaxed whatever the load's symmetry leaves free, until what was left should change the stress by about 1% or 0.02 GPa, though a point, even the peak, can be some 6% high where the crystal is about to give way. A fall of under 2% or 0.12 GPa isn't counted as a peak. The peak is the highest calculated point, so its strain can be off by half a step, and its stress can be about 2% low. The runs had no spin, and at the highest stress a start from parallel moments found no lower state. r²SCAN's path was tested near its highest stress, and further back if it was unstable there. The test took the phonons by finite displacements (Phonopy), at the 8 wavevectors of a supercell of 32 atoms with 108 k-points, and long waves in every direction from the elastic constants under that stress. It misses instabilities at other wavevectors, and any that has healed by that strain. Wavevectors are in the conventional cell's reciprocal vectors. A long wave's stiffness isn't given where a phonon at Γ is imaginary. There is no spin–orbit coupling, zero-point motion or temperature.", "known_errors": "Values of this sort haven't been checked against measurements. In a sample of cases, a finer k-mesh with less smearing moved most peaks by under 1%, but several metals' by up to 7%. Where a curve pauses, the mesh can also decide whether that pause counts as the first peak, and so change the value severalfold. Single points in a second code, our DFT code, on the same structures gave most peak stresses within 2%, and all over 1 GPa within 6%. A metal's first slope is less certain than its peak. ", "peak_stress_GPa": {"r2SCAN": 16.0, "PBEsol": 15.5, "RPBE": 13.7}, "agreement": "The methods span 2.3 GPa, or 15% of their mean size.", "strain_at_the_peak_percent": {"r2SCAN": 36.0, "PBEsol": 36.0, "RPBE": 36.0}, "how_the_path_ends": {"r2SCAN, PBEsol and RPBE": "The stress passes through a smooth peak."}, "earlier_instability": "In r²SCAN the path becomes unstable at about 22.4% strain and 14.7 GPa, which is 92% of its highest stress, by a soft phonon at q = (0.5, 0.5, 0.5). Beyond that the crystal would leave this path. It may fail there, or turn into a less symmetric form that carries more, which wasn't followed.", "peak_stress_over_modulus_under_this_load_r2SCAN": 0.076, "unstrained_crystal": {"space_group": "Pm-3m (221)", "conventional_cell_to_which_the_indices_refer": {"r2SCAN": {"a_ang": 4.083}, "PBEsol": {"a_ang": 4.073}, "RPBE": {"a_ang": 4.136}}, "modulus_under_this_load_from_the_elastic_constants_r2SCAN_GPa": 209, "the_same_from_a_parabola_through_the_path's_first_three_points_r2SCAN_GPa": 210, "structure_r2SCAN": {"cell_ang": [[0.0, 2.887, 2.887], [0.0, -2.887, 2.887], [4.083, 0.0, 0.0]], "atoms_ang": ["Al 2.041 -1.443 1.443", "Al 2.041 1.443 1.443", "Al 0.000 0.000 2.887", "Sc 0.000 0.000 0.000"]}}, "path_r2SCAN": {"columns": ["strain_percent", "stress_GPa", "energy_meV_per_atom", "volume_change_percent", "the_Al–Sc_bond_that_stretches_most_ang"], "rows": ["0.0 | 0.0 | 0.0 | 0.0 | 2.887", "1.2 | 2.38 | 1.5 | 1.2 | 2.922", "3.0 | 5.41 | 9.1 | 3.0 | 2.974", "6.0 | 9.04 | 32.6 | 6.0 | 3.06", "9.0 | 11.0 | 65.1 | 9.0 | 3.147", "12.0 | 12.1 | 101.9 | 12.0 | 3.233", "15.0 | 13.2 | 142.2 | 15.0 | 3.32", "18.0 | 14.0 | 185.6 | 18.0 | 3.407", "21.0 | 14.5 | 231.1 | 21.0 | 3.493", "24.0 | 15.0 | 278.2 | 24.0 | 3.58", "27.0 | 15.3 | 326.5 | 27.0 | 3.666", "30.0 | 15.7 | 376.0 | 30.0 | 3.753", "33.0 | 15.9 | 426.4 | 33.0 | 3.84", "36.0 | 16.0 | 477.3 | 36.0 | 3.926", "39.0 | 15.8 | 528.1 | 39.0 | 4.013", "42.0 | 15.4 | 577.8 | 42.0 | 4.1"]}, "tests_of_stability_r2SCAN": {"columns": ["strain_percent", "lowest_phonon", "stiffness_of_the_softest_long_wave_GPa"], "rows": ["18.0 | 1.21 THz at q = (0.5, 0.5, 0.5) | 9.5", "21.0 | 0.70 THz at q = (0.5, 0.5, 0.5) | 8.2", "24.0 | 0.77i THz at q = (0.5, 0.5, 0.5) | 5.4", "27.0 | 1.50i THz at q = (0.5, 0.5, 0.5) | 5.0", "30.0 | 1.81i THz at q = (0.5, 0.5, 0.5) | –"]}, "path_PBEsol_strain_percent_and_stress_GPa": "0.0 -0.02; 1.2 2.24; 3.0 5.12; 6.0 8.56; 9.0 10.5; 12.0 11.5; 15.0 12.5; 18.0 13.3; 21.0 13.9; 24.0 14.4; 27.0 14.8; 30.0 15.2; 33.0 15.5; 36.0 15.5; 39.0 15.4; 42.0 15.2", "path_RPBE_strain_percent_and_stress_GPa": "0.0 0.0; 1.2 2.01; 3.0 4.55; 6.0 7.54; 9.0 8.98; 12.0 9.93; 15.0 11.0; 18.0 11.7; 21.0 12.2; 24.0 12.7; 27.0 13.1; 30.0 13.4; 33.0 13.7; 36.0 13.7; 39.0 13.6; 42.0 13.3", "at_the_highest_stress_r2SCAN": {"space_group": "Cmmm (65)", "stresses_xx_yy_zz_yz_xz_xy_GPa_tension_positive": [10.6, 7.47, 16.0, 0.0, 0.0, 0.0], "bonds_in_the_cell_with_their_lengths_unstrained_and_here_ang": ["2 Al–Al: 2.89 to 3.93", "2 Al–Sc: 2.89 to 3.93", "8 Al–Al: 2.89 to 3.18", "8 Al–Sc: 2.89 to 3.18", "2 Al–Al: 2.89 to 2.89", "2 Al–Sc: 2.89 to 2.89"], "structure": {"cell_ang": [[0.0, 2.887, 3.926], [0.0, -2.887, 3.926], [4.083, 0.0, 0.0]], "atoms_ang": ["Al 2.041 -1.443 1.963", "Al 2.041 1.443 1.963", "Al 0.000 0.000 3.926", "Sc 0.000 0.000 0.000"]}}, "run_times": ["r²SCAN relaxation of the crystal, in VASP (4 atoms): 341 s on 16 vCPUs (AMD EPYC).", "r²SCAN relaxations along the path, in VASP (4 atoms): 1,214 s on 16 vCPUs (Intel Xeon).", "r²SCAN single point at the peak, and a trial of moments, in VASP (4 atoms): 470 s on 16 vCPUs (AMD EPYC).", "r²SCAN phonons and stiffness of the unstrained crystal, in VASP (32 atoms): 1,133 s on 32 vCPUs (AMD EPYC).", "r²SCAN phonons and stiffness of the strained crystal, in VASP, 5 runs (32 atoms): 3,069 to 10,358 s each on 32 vCPUs (AMD EPYC, Intel Xeon).", "PBEsol relaxation of the crystal, in VASP (4 atoms): 27 s on 16 vCPUs (AMD EPYC).", "PBEsol relaxations along the path, in VASP (4 atoms): 460 s on 16 vCPUs (AMD EPYC).", "RPBE relaxation of the crystal, in VASP (4 atoms): 42 s on 16 vCPUs (Intel Xeon).", "RPBE relaxations along the path, in VASP (4 atoms): 400 s on 16 vCPUs (AMD EPYC)."]}